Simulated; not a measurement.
{"formula": "FrY(SeO4)2", "space_group": "P-3", "property": "Bader charges", "method": {"name": "r²SCAN, with Bader's analysis of the density", "program": "our DFT code", "known_error": "In our tests on over 100 crystals, our DFT code's and VASP's mean charges of an element differed by 0.01 e in the median, and by about 0.3 e at most, in perchlorates, where our DFT code's match a calculation with all the electrons."}, "notes": ["Sites are numbered by element in the order of the structure's list, and are given only where an element's atoms differ by 0.05 e or more.", "A Bader charge is not an oxidation state: in a salt it's usually smaller, and in an alloy it also counts how the atoms share the space.", "Our own script averages the atoms' charges, and gives any maximum of the density on a bond between two like atoms of a non-metal or metalloid to those atoms.", "The values leave out spin–orbit coupling.", "The remaining notes are on the crystal's structure and ground state.", "Nearly all the compounds of Fr from which the hull is built are copies of like elements' compounds, so a missing competing phase is likelier than usual.", "The gap in r²SCAN is typically 20 to 30% too narrow, by our tests."], "values": {"mean_charges_e": {"Fr": 0.94, "Y": 2.37, "Se": 3.03, "O": -1.17}, "charges_of_unlike_sites_e": {"O1": -1.11, "O2": -1.19}, "mean_basin_volumes_Å3": {"Fr": 42.2, "Y": 12.7, "Se": 8.5, "O": 18.7}}, "structure": {"cell": {"a": 5.474, "c": 9.144}, "sites": [["Fr", "1a", 0, 0, 0], ["Y", "1b", 0, 0, 0.5], ["Se", "2d", "1/3", "2/3", 0.2888], ["O", "2d", "1/3", "2/3", 0.1121], ["O", "6g", 0.0837, 0.3599, 0.3516]], "relaxed_in": "r²SCAN", "starting_structure": "a guess, made by putting other elements into another crystal's structure, with its cell estimated from like compounds, by learned potentials and a fit to DFT's volumes"}, "ground_state": {"method": "r²SCAN", "program": "our DFT code", "energy_above_hull_meV_per_atom": 0, "magnetic_order": "none"}, "notes_on_the_results": {"notes": ["The basins leave out 7% of the cell, where the density is under 0.001 electrons per bohr³."]}, "run_times": {"this_property": ["Our DFT code, r²SCAN single point with Bader charges (12 atoms, 196 k-points): 36 s on 4 vCPUs (Intel Xeon)."]}}